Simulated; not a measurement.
{"subject": "Diffusion of Ru's own atoms along the (11-21)[1-100] symmetric tilt boundary of Ru (hcp)", "series": ["Solutes and the host's own atoms diffusing along the (11-21)[1-100] symmetric tilt boundary of Ru (hcp), in which the moving element changes", "Diffusion of the host's own atoms along grain boundaries of Ru (hcp), in which the boundary changes", "Diffusion of the host's own atoms along the (11-21)[1-100] symmetric tilt boundary of metals, in which the host changes"], "method": "Plane-wave PAW r²SCAN, at a cutoff of 450 eV, with no spin–orbit coupling, zero-point energy, tunnelling or entropy. The periodic cell has 160 sites and one defect, 9.4 Å from its images. Its size is fixed, as are the atoms at its second boundary, 12.9 Å away. The perfect crystal's cell has 96 sites, and meshes that are about as dense. A learned potential proposed the defect's forms and the hops between them, some of several atoms at once, within about 4.5 Å of the boundary. An optimiser of ours then relaxed on r²SCAN's forces the forms that might be lowest, and the forms and saddles of the lowest routes, aiming at 0.03 eV/Å, on 5 k-points and with a Gaussian smearing of 0.25 eV. Those runs had no spin. Each relaxed hop was traced from end to end, in steps that move no atom by more than about 1 Å, so a short one may have no points but its ends and its top. No frequencies were calculated. Each energy is a single point on 29 k-points, with a search for lower electronic states, extrapolated from a smearing of 0.15 eV. There the program solves a few k-points and interpolates to the rest, and the search's trials take a coarser mesh. The other methods are such single points on r²SCAN's deciding structures, on 29 k-points, scaled to their own volume of Ru: PBEsol (360 eV, lengths × 0.9954) and RPBE (360 eV, lengths × 1.0116). Lengths, charges and moments are r²SCAN's. A route is a chain of hops that carries the defect on without end, at least partly along the named direction, and its migration barrier is its highest point over that defect's lowest form. An activation energy adds the cost of forming that defect, with the host's atoms taken from or given to the perfect crystal.", "known_errors": "In random cases without a gap, a second search, twice as hard and on another potential, changed the easiest direction's value by 0.03 eV on average (2% of the mean value), and by over 0.1 eV in 4 of 32, and the other direction's by 0.02 eV on average (1% of the mean value), and by over 0.1 eV in 3 of 32. In tests, mostly of metals' grain boundaries, a new search in a cell of about twice the area changed the easiest direction's value by 0.15 eV on average (8% of the mean value), and by over 0.1 eV in 7 of 12, and the other direction's by 0.13 eV on average (6% of the mean value), and by over 0.1 eV in 3 of 11. One ordered boundary or interface at 0 K isn't a real one, which is more disordered and has many routes.", "lab_check": "This sort missed its lab check, of activation energies in metals. Differences between guests in one metal were off by 0.41 eV, or 148% of their measured size. Differences between metals' self-diffusion were off by 0.50 eV, or 54% of their measured size. Most guests' measurements are of the triple product, which includes segregation, and were compared with the route's top over the guest in the perfect crystal. The median of three of our higher-energy boundaries stood for a polycrystal. Each was taken in its easiest direction, though a real polycrystal needs the harder ones too.", "clean_boundary": {"method": "r²SCAN", "crystal": "hcp", "disorientation_deg": 35.21, "energy_J_m2": 0.995, "excess_volume_A": 0.05, "work_of_separation_J_m2": 6.13, "roomiest_hole_radius_A": 1.89, "roomiest_hole_radius_in_the_bulk_A": 1.89, "repeat_in_coincidence_cells": 1, "found_by": "A search of 2,897 trials on interatomic potentials, ranked by the learned PET-MAD, varied the grains' slide, the boundary's number of atoms and its repeat, at the crystal's composition. r²SCAN relaxed the lowest candidates, and this is the lowest of those that ended soundly, or the simplest that ties with it."}, "in_the_perfect_crystal": [{"defect": "the Ru vacancy", "searched": {"PET-MAD": {"starts": 5, "forms": 1, "paths": 2}, "r²SCAN": {"forms": 1, "paths": 1}}, "forms": [{"form": "A", "emptiest_Ru_site_before_it_was_emptied": {"neighbours_A": {"Ru": [2.64, 2.64, 2.64, 2.64, 2.64, 2.64, 2.7, 2.7, 2.7, 2.7, 2.7, 2.7]}, "next_atom_beyond_those_A": 3.78, "Voronoi_volume_A3": 13.5}, "nearest_atom_to_that_site_now_A": 2.61, "over_the_lowest_form_eV": {"r²SCAN": 0.0}}], "formation_energy_eV": {"r²SCAN": 2.89, "PBEsol": 3.11, "RPBE": 2.72}, "main_hops": [{"hop": 1, "between_forms": ["A", "A"], "atoms_that_move_A": [["Ru", 2.68]], "Ru_at_the_top": {"neighbours_A": {"Ru": [2.39, 2.44, 2.44, 2.55, 2.8, 2.81, 2.81, 2.81]}, "next_atom_beyond_those_A": 3.48, "Voronoi_volume_A3": 16.7, "Bader_charge_e": 0.09}, "top_over_its_two_ends_eV": {"r²SCAN": [2.38, 2.38]}, "top_over_the_lowest_form_eV": {"r²SCAN": 2.38}}], "lowest_route_in_any_direction": {"hops_in_a_repeat": 1, "repeat_A": 2.7, "highest_hop": 1, "migration_barrier_eV": {"r²SCAN": 2.38, "PBEsol": 2.45, "RPBE": 2.19}}}, {"defect": "the Ru interstitial", "searched": {"PET-MAD": {"starts": 44, "forms": 4, "paths": 375}, "r²SCAN": {"forms": 3, "paths": 1, "further_tops_looked_at": 5}}, "forms": [{"form": "A", "Ru_atom_farthest_off_a_site": {"neighbours_A": {"Ru": [2.11, 2.21, 2.33, 2.38, 2.56, 2.64, 2.7, 2.8]}, "next_atom_beyond_those_A": 3.2, "Voronoi_volume_A3": 12.1, "from_the_nearest_Ru_site_A": 1.08, "Bader_charge_e": -0.03}, "host_atoms_well_off_their_sites": 2, "over_the_lowest_form_eV": {"r²SCAN": 0.0}}, {"form": "C", "Ru_atom_farthest_off_a_site": {"neighbours_A": {"Ru": [2.13, 2.13, 2.13]}, "next_atom_beyond_those_A": 2.67, "Voronoi_volume_A3": 11.5, "from_the_nearest_Ru_site_A": 1.56, "Bader_charge_e": 0.01}, "host_atoms_well_off_their_sites": 1, "over_the_lowest_form_eV": {"r²SCAN": 0.62}}], "formation_energy_eV": {"r²SCAN": 8.69, "PBEsol": 9.16, "RPBE": 8.13}, "main_hops": [{"hop": 1, "between_forms": ["A", "A"], "atoms_that_move_A": [["Ru", 0.69]], "Ru_at_the_top": {"neighbours_A": {"Ru": [2.11, 2.21, 2.33, 2.38, 2.56, 2.64, 2.7, 2.8]}, "next_atom_beyond_those_A": 3.2, "Voronoi_volume_A3": 12.1, "Bader_charge_e": -0.03}, "top": "Its higher end, as no barrier was found between the two.", "top_over_its_two_ends_eV": {"r²SCAN": [0.0, 0.0]}, "top_over_the_lowest_form_eV": {"r²SCAN": 0.0}}], "lowest_route_in_any_direction": {"hops_in_a_repeat": 6, "repeat_A": 12.79, "highest_hop": 1, "migration_barrier_eV": {"r²SCAN": 0.0, "PBEsol": 0.0, "RPBE": 0.0}}}], "at_the_boundary": [{"defect": "the Ru vacancy", "searched": {"PET-MAD": {"starts": 35, "forms": 7, "paths": 38}, "r²SCAN": {"forms": 7, "paths": 4, "further_tops_looked_at": 1}}, "forms": [{"form": "A", "emptiest_Ru_site_before_it_was_emptied": {"height_A": 0.72, "neighbours_A": {"Ru": [2.52, 2.57, 2.61, 2.64, 2.65, 2.65, 2.66, 2.67, 2.7, 2.72, 2.99, 3.11]}, "next_atom_beyond_those_A": 3.41, "Voronoi_volume_A3": 13.7}, "nearest_atom_to_that_site_now_A": 2.37, "over_the_lowest_form_eV": {"r²SCAN": 0.0}}, {"form": "B", "emptiest_Ru_site_before_it_was_emptied": {"height_A": 1.34, "neighbours_A": {"Ru": [2.57, 2.58, 2.58, 2.63, 2.67, 2.67, 2.68, 2.69, 2.69, 2.7, 2.85, 3.11]}, "next_atom_beyond_those_A": 3.41, "Voronoi_volume_A3": 13.7}, "nearest_atom_to_that_site_now_A": 2.35, "over_the_lowest_form_eV": {"r²SCAN": 0.01}}, {"form": "C", "emptiest_Ru_site_before_it_was_emptied": {"height_A": 0.0, "neighbours_A": {"Ru": [2.58, 2.58, 2.61, 2.61, 2.65, 2.65, 2.71, 2.71, 2.78, 2.78, 2.85, 2.85]}, "next_atom_beyond_those_A": 3.63, "Voronoi_volume_A3": 13.7}, "nearest_atom_to_that_site_now_A": 2.44, "over_the_lowest_form_eV": {"r²SCAN": 0.15}}, {"form": "D", "emptiest_Ru_site_before_it_was_emptied": {"height_A": 1.94, "neighbours_A": {"Ru": [2.58, 2.62, 2.65, 2.65, 2.66, 2.67, 2.68, 2.7, 2.72, 2.72, 2.74, 2.78]}, "next_atom_beyond_those_A": 3.63, "Voronoi_volume_A3": 13.6}, "nearest_atom_to_that_site_now_A": 2.23, "over_the_lowest_form_eV": {"r²SCAN": 0.28}}, {"form": "E", "emptiest_Ru_site_before_it_was_emptied": {"height_A": 2.61, "neighbours_A": {"Ru": [2.62, 2.62, 2.64, 2.64, 2.65, 2.66, 2.67, 2.69, 2.7, 2.71, 2.72, 2.73]}, "next_atom_beyond_those_A": 3.72, "Voronoi_volume_A3": 13.4}, "nearest_atom_to_that_site_now_A": 2.56, "over_the_lowest_form_eV": {"r²SCAN": 0.53}}, {"form": "F", "emptiest_Ru_site_before_it_was_emptied": {"height_A": 3.25, "neighbours_A": {"Ru": [2.62, 2.63, 2.63, 2.64, 2.65, 2.66, 2.66, 2.68, 2.7, 2.71, 2.72, 2.74]}, "next_atom_beyond_those_A": 3.76, "Voronoi_volume_A3": 13.4}, "nearest_atom_to_that_site_now_A": 2.44, "over_the_lowest_form_eV": {"r²SCAN": 0.59}}, {"form": "G", "emptiest_Ru_site_before_it_was_emptied": {"height_A": 3.89, "neighbours_A": {"Ru": [2.63, 2.64, 2.64, 2.65, 2.65, 2.66, 2.67, 2.68, 2.71, 2.71, 2.71, 2.73]}, "next_atom_beyond_those_A": 3.7, "Voronoi_volume_A3": 13.5}, "nearest_atom_to_that_site_now_A": 2.6, "over_the_lowest_form_eV": {"r²SCAN": 0.76}}], "formation_energy_eV": {"r²SCAN": 1.93, "PBEsol": 2.12, "RPBE": 1.83}, "main_hops": [{"hop": 1, "between_forms": ["B", "A"], "atoms_that_move_A": [["Ru", 2.23]], "Ru_at_the_top": {"height_A": 0.89, "neighbours_A": {"Ru": [2.44, 2.5, 2.53, 2.62, 2.68]}, "next_atom_beyond_those_A": 3.02, "Voronoi_volume_A3": 17.0, "Bader_charge_e": 0.05}, "top_over_its_two_ends_eV": {"r²SCAN": [0.98, 0.99]}, "top_over_the_lowest_form_eV": {"r²SCAN": 0.99}}, {"hop": 2, "between_forms": ["A", "A"], "atoms_that_move_A": [["Ru", 2.23]], "Ru_at_the_top": {"height_A": 0.0, "neighbours_A": {"Ru": [2.54, 2.54, 2.56, 2.65, 2.65, 2.88, 2.88, 3.05, 3.05]}, "next_atom_beyond_those_A": 3.36, "Voronoi_volume_A3": 17.2, "Bader_charge_e": 0.08}, "top_over_its_two_ends_eV": {"r²SCAN": [1.01, 1.01]}, "top_over_the_lowest_form_eV": {"r²SCAN": 1.01}}, {"hop": 3, "between_forms": ["B", "C"], "atoms_that_move_A": [["Ru", 2.32]], "Ru_at_the_top": {"height_A": 0.72, "neighbours_A": {"Ru": [2.51, 2.53, 2.58, 2.6, 2.75, 2.88, 2.89, 2.91]}, "next_atom_beyond_those_A": 3.17, "Voronoi_volume_A3": 17.1, "Bader_charge_e": 0.08}, "top_over_its_two_ends_eV": {"r²SCAN": [1.15, 1.01]}, "top_over_the_lowest_form_eV": {"r²SCAN": 1.16}}, {"hop": 4, "between_forms": ["A", "C"], "atoms_that_move_A": [["Ru", 2.44]], "Ru_at_the_top": {"height_A": 0.27, "neighbours_A": {"Ru": [2.39, 2.49, 2.54, 2.59, 2.75, 3.0, 3.0, 3.01]}, "next_atom_beyond_those_A": 3.25, "Voronoi_volume_A3": 16.9, "Bader_charge_e": 0.06}, "top_over_its_two_ends_eV": {"r²SCAN": [1.26, 1.12]}, "top_over_the_lowest_form_eV": {"r²SCAN": 1.26}}], "lowest_route_along_[1-100]": {"hops_in_a_repeat": 5, "repeat_A": {"[1-100]": 9.37, "[11-2-6]": 0.0}, "highest_hop": 3, "migration_barrier_eV": {"r²SCAN": 1.16, "PBEsol": 1.17, "RPBE": 1.05}}, "lowest_route_along_[11-2-6]": {"hops_in_a_repeat": 3, "repeat_A": {"[1-100]": 2.34, "[11-2-6]": 4.47}, "highest_hop": 4, "migration_barrier_eV": {"r²SCAN": 1.26, "PBEsol": 1.3, "RPBE": 1.15}}}, {"defect": "the Ru interstitial", "searched": {"PET-MAD": {"starts": 97, "forms": 14, "paths": 850}, "r²SCAN": {"forms": 7, "paths": 10, "further_tops_looked_at": 5}}, "forms": [{"form": "A", "Ru_atom_farthest_off_a_site": {"height_A": 0.97, "neighbours_A": {"Ru": [2.22, 2.23, 2.35, 2.39, 2.56, 2.64, 2.77, 2.77]}, "next_atom_beyond_those_A": 3.01, "Voronoi_volume_A3": 12.5, "from_the_nearest_Ru_site_A": 1.33, "Bader_charge_e": -0.01}, "host_atoms_well_off_their_sites": 2, "over_the_lowest_form_eV": {"r²SCAN": 0.0}}, {"form": "B", "Ru_atom_farthest_off_a_site": {"height_A": 1.07, "neighbours_A": {"Ru": [2.21, 2.22, 2.29, 2.48, 2.52, 2.75, 2.78, 2.78]}, "next_atom_beyond_those_A": 3.14, "Voronoi_volume_A3": 12.8, "from_the_nearest_Ru_site_A": 1.28, "Bader_charge_e": 0.02}, "host_atoms_well_off_their_sites": 2, "over_the_lowest_form_eV": {"r²SCAN": 0.09}}, {"form": "C", "Ru_atom_farthest_off_a_site": {"height_A": 1.64, "neighbours_A": {"Ru": [2.21, 2.23, 2.26, 2.46, 2.55, 2.68, 2.73]}, "next_atom_beyond_those_A": 2.78, "Voronoi_volume_A3": 12.5, "from_the_nearest_Ru_site_A": 1.39, "Bader_charge_e": 0.01}, "host_atoms_well_off_their_sites": 2, "over_the_lowest_form_eV": {"r²SCAN": 0.16}}, {"form": "D", "Ru_atom_farthest_off_a_site": {"height_A": 0.37, "neighbours_A": {"Ru": [2.17, 2.27, 2.33, 2.39, 2.49, 2.62, 2.77]}, "next_atom_beyond_those_A": 2.81, "Voronoi_volume_A3": 12.3, "from_the_nearest_Ru_site_A": 1.37, "Bader_charge_e": -0.03}, "host_atoms_well_off_their_sites": 2, "over_the_lowest_form_eV": {"r²SCAN": 0.25}}, {"form": "E", "Ru_atom_farthest_off_a_site": {"height_A": 0.57, "neighbours_A": {"Ru": [2.2, 2.26, 2.27, 2.31]}, "next_atom_beyond_those_A": 2.61, "Voronoi_volume_A3": 12.5, "from_the_nearest_Ru_site_A": 1.25, "Bader_charge_e": -0.01}, "host_atoms_well_off_their_sites": 2, "over_the_lowest_form_eV": {"r²SCAN": 0.29}}, {"form": "F", "Ru_atom_farthest_off_a_site": {"height_A": 0.49, "neighbours_A": {"Ru": [2.22, 2.23, 2.25]}, "next_atom_beyond_those_A": 2.54, "Voronoi_volume_A3": 12.9, "from_the_nearest_Ru_site_A": 1.43, "Bader_charge_e": -0.01}, "host_atoms_well_off_their_sites": 2, "over_the_lowest_form_eV": {"r²SCAN": 0.37}}, {"form": "G", "Ru_atom_farthest_off_a_site": {"height_A": 0.3, "neighbours_A": {"Ru": [2.18, 2.29, 2.3]}, "next_atom_beyond_those_A": 2.53, "Voronoi_volume_A3": 12.7, "from_the_nearest_Ru_site_A": 1.17, "Bader_charge_e": -0.03}, "host_atoms_well_off_their_sites": 2, "over_the_lowest_form_eV": {"r²SCAN": 0.41}}], "formation_energy_eV": {"r²SCAN": 6.22, "PBEsol": 6.65, "RPBE": 5.82}, "main_hops": [{"hop": 1, "between_forms": ["A", "A"], "atoms_that_move_A": [["Ru", 1.81], ["Ru", 1.71], ["Ru", 1.4], ["Ru", 0.99]], "Ru_at_the_top": {"height_A": 0.57, "neighbours_A": {"Ru": [2.21, 2.23, 2.34, 2.36, 2.49]}, "next_atom_beyond_those_A": 2.81, "Voronoi_volume_A3": 12.7, "Bader_charge_e": 0.03}, "top_over_its_two_ends_eV": {"r²SCAN": [0.43, 0.43]}, "top_over_the_lowest_form_eV": {"r²SCAN": 0.43}}], "lowest_route_along_[1-100]": {"hops_in_a_repeat": 1, "repeat_A": {"[1-100]": 2.34, "[11-2-6]": 4.47}, "highest_hop": 1, "migration_barrier_eV": {"r²SCAN": 0.43, "PBEsol": 0.46, "RPBE": 0.4}}, "lowest_route_along_[11-2-6]": {"hops_in_a_repeat": 1, "repeat_A": {"[1-100]": 2.34, "[11-2-6]": 4.47}, "highest_hop": 1, "migration_barrier_eV": {"r²SCAN": 0.43, "PBEsol": 0.46, "RPBE": 0.4}}}], "result": {"in the perfect crystal": {"carried_in_r²SCAN_by": "the Ru vacancy", "activation_energy_eV": {"r²SCAN": 5.27, "PBEsol": 5.57, "RPBE": 4.91}}, "along [1-100]": {"carried_in_r²SCAN_by": "the Ru vacancy", "activation_energy_eV": {"r²SCAN": 3.09, "PBEsol": 3.29, "RPBE": 2.88}}, "along [11-2-6]": {"carried_in_r²SCAN_by": "the Ru vacancy", "activation_energy_eV": {"r²SCAN": 3.2, "PBEsol": 3.43, "RPBE": 2.99}}, "easiest_direction_less_the_perfect_crystal_eV": {"r²SCAN": -2.18, "PBEsol": -2.28, "RPBE": -2.02}, "agreement": "The methods agree on the sign. In r²SCAN, PBEsol and RPBE the activation energy is lower along the boundary. They span 0.26 eV, or 11% of the largest.", "log10_rates": {"about": "The common logarithm of (kT/h) exp(−E/kT), per second, with that activation energy as E. The prefactor is assumed, and entropies and correlation are left out, so it may be off by a few powers of ten.", "at_100_C": {"easiest direction": {"r²SCAN": -28.8, "PBEsol": -31.5, "RPBE": -26.0, "spread": 5.5}, "perfect crystal": {"r²SCAN": -58.3, "PBEsol": -62.3, "RPBE": -53.4, "spread": 8.9}}, "at_400_C": {"easiest direction": {"r²SCAN": -10.0, "PBEsol": -11.5, "RPBE": -8.4, "spread": 3.1}, "perfect crystal": {"r²SCAN": -26.3, "PBEsol": -28.6, "RPBE": -23.6, "spread": 5.0}}}}, "structures": {"of": "the Ru vacancy, at the boundary, relaxed in r²SCAN", "cell_A": [[9.3673, 0.0, 0.0], [-4.6836, 8.9433, 0.0], [0.0, 0.0, 25.8807]], "boundary_at_z_A": 12.94, "symbols": "Ru Ru Ru Ru Ru Ru Ru Ru Ru Ru Ru Ru Ru Ru Ru Ru Ru Ru Ru Ru Ru Ru Ru Ru Ru Ru Ru Ru Ru Ru Ru Ru Ru Ru Ru Ru Ru Ru Ru Ru Ru Ru Ru Ru Ru Ru Ru Ru Ru Ru Ru Ru Ru Ru Ru Ru Ru Ru Ru Ru Ru Ru Ru Ru Ru Ru Ru Ru Ru Ru Ru Ru Ru Ru Ru Ru Ru Ru Ru Ru Ru Ru Ru Ru Ru Ru Ru Ru Ru Ru Ru Ru Ru Ru Ru Ru Ru Ru Ru Ru Ru Ru Ru Ru Ru Ru Ru Ru Ru Ru Ru Ru Ru Ru Ru Ru Ru Ru Ru Ru Ru Ru Ru Ru Ru Ru Ru Ru Ru Ru Ru Ru Ru Ru Ru Ru Ru Ru Ru Ru Ru Ru Ru Ru Ru Ru Ru Ru Ru Ru Ru Ru Ru Ru Ru Ru Ru Ru Ru", "lowest_form_A": [[2.34, 2.52, 0.0], [1.03, 0.38, 0.72], [0.16, 2.82, 1.34], [3.35, 0.81, 1.94], [1.33, 0.81, 23.94], [-0.16, 2.82, 24.54], [3.65, 0.38, 25.16], [0.0, 6.99, 0.0], [-1.31, 4.85, 0.72], [-2.18, 7.29, 1.34], [1.01, 5.28, 1.94], [-1.01, 5.28, 23.94], [-2.5, 7.29, 24.54], [1.31, 4.85, 25.16], [7.02, 2.52, 0.0], [5.72, 0.38, 0.72], [4.84, 2.82, 1.34], [8.03, 0.81, 1.94], [6.02, 0.81, 23.94], [4.53, 2.82, 24.54], [8.33, 0.38, 25.16], [4.68, 6.99, 0.0], [3.38, 4.85, 0.72], [2.5, 7.29, 1.34], [5.69, 5.28, 1.94], [3.68, 5.28, 23.94], [2.18, 7.29, 24.54], [5.99, 4.85, 25.16], [2.49, 3.22, 2.61], [0.96, 1.2, 3.25], [0.18, 3.64, 3.89], [3.3, 1.61, 4.55], [2.52, 4.05, 5.19], [0.96, 2.02, 5.84], [2.51, -0.02, 6.48], [3.3, 2.42, 7.11], [0.17, 0.39, 7.76], [0.95, 2.83, 8.4], [2.51, 0.8, 9.07], [-1.39, 3.25, 9.71], [0.15, 1.23, 10.34], [0.96, 3.65, 11.0], [2.49, 1.63, 11.62], [-0.04, 2.02, 12.9], [1.32, 4.11, 13.67], [2.17, 1.67, 14.28], [-0.97, 3.7, 14.87], [-0.14, 1.26, 15.53], [1.4, 3.28, 16.18], [2.17, 0.83, 16.82], [-0.95, 2.88, 17.44], [-0.17, 0.42, 18.12], [1.39, 2.45, 18.76], [2.17, 0.01, 19.4], [-0.96, 2.04, 20.04], [2.16, 4.07, 20.69], [1.38, 1.63, 21.33], [-0.18, 3.66, 21.99], [3.72, 1.21, 22.63], [2.19, 3.23, 23.27], [0.15, 7.69, 2.61], [-1.38, 5.66, 3.25], [-2.16, 8.12, 3.89], [0.96, 6.08, 4.54], [0.18, 8.52, 5.2], [-1.38, 6.49, 5.84], [0.17, 4.46, 6.48], [0.96, 6.89, 7.12], [-2.18, 4.86, 7.76], [-1.4, 7.29, 8.42], [0.16, 5.25, 9.07], [-3.72, 7.72, 9.7], [-2.19, 5.68, 10.38], [-1.35, 8.09, 11.02], [0.1, 6.04, 11.65], [-3.67, 8.58, 12.23], [-2.3, 6.43, 12.9], [-1.03, 8.6, 13.66], [-0.14, 6.15, 14.26], [-3.34, 8.14, 14.87], [-2.48, 5.72, 15.52], [-0.96, 7.76, 16.18], [-0.16, 5.31, 16.82], [-3.3, 7.33, 17.47], [-2.51, 4.89, 18.11], [-0.96, 6.92, 18.77], [-0.17, 4.48, 19.4], [-3.3, 6.52, 20.04], [-0.18, 8.55, 20.69], [-0.96, 6.1, 21.34], [-2.53, 8.13, 21.99], [1.38, 5.68, 22.63], [-0.16, 7.7, 23.27], [7.18, 3.22, 2.61], [5.65, 1.2, 3.26], [4.86, 3.65, 3.89], [7.98, 1.61, 4.54], [7.2, 4.05, 5.2], [5.64, 2.02, 5.84], [7.2, -0.01, 6.48], [7.98, 2.43, 7.15], [4.85, 0.37, 7.76], [5.63, 2.83, 8.4], [7.19, 0.8, 9.07], [3.29, 3.25, 9.72], [4.82, 1.21, 10.32], [5.64, 3.63, 10.95], [7.16, 1.68, 11.68], [3.34, 4.08, 12.21], [4.73, 1.95, 12.9], [6.09, 4.09, 13.54], [6.9, 1.7, 14.29], [3.74, 3.68, 14.84], [4.54, 1.26, 15.54], [6.07, 3.29, 16.17], [6.85, 0.83, 16.82], [3.74, 2.87, 17.47], [4.51, 0.42, 18.12], [6.07, 2.45, 18.76], [6.85, 0.01, 19.4], [3.72, 2.04, 20.04], [6.85, 4.07, 20.68], [6.07, 1.63, 21.33], [4.5, 3.66, 21.99], [8.4, 1.21, 22.63], [6.87, 3.23, 23.27], [4.84, 7.7, 2.61], [3.31, 5.66, 3.25], [2.52, 8.12, 3.89], [5.64, 6.09, 4.54], [4.86, 8.53, 5.2], [3.3, 6.5, 5.84], [4.85, 4.46, 6.47], [5.64, 6.89, 7.11], [2.51, 4.86, 7.76], [3.29, 7.3, 8.42], [4.85, 5.28, 9.05], [0.94, 7.69, 9.73], [2.49, 5.7, 10.34], [3.34, 8.12, 11.01], [4.85, 6.09, 11.62], [1.01, 8.55, 12.2], [2.34, 6.43, 12.94], [3.65, 8.57, 13.66], [4.55, 6.12, 14.26], [1.35, 8.16, 14.88], [2.21, 5.73, 15.54], [3.73, 7.76, 16.18], [4.52, 5.3, 16.81], [1.39, 7.33, 17.47], [2.17, 4.89, 18.12], [3.73, 6.92, 18.77], [4.51, 4.48, 19.4], [1.38, 6.52, 20.04], [4.51, 8.54, 20.68], [3.72, 6.1, 21.34], [2.16, 8.13, 21.99], [6.06, 5.68, 22.63], [4.53, 7.7, 23.27]], "top_of_the_easiest_route_A": [[2.34, 2.52, 0.0], [1.03, 0.38, 0.72], [0.16, 2.82, 1.34], [3.35, 0.81, 1.94], [1.33, 0.81, 23.94], [-0.16, 2.82, 24.54], [3.65, 0.38, 25.16], [0.0, 6.99, 0.0], [-1.31, 4.85, 0.72], [-2.18, 7.29, 1.34], [1.01, 5.28, 1.94], [-1.01, 5.28, 23.94], [-2.5, 7.29, 24.54], [1.31, 4.85, 25.16], [7.02, 2.52, 0.0], [5.72, 0.38, 0.72], [4.84, 2.82, 1.34], [8.03, 0.81, 1.94], [6.02, 0.81, 23.94], [4.53, 2.82, 24.54], [8.33, 0.38, 25.16], [4.68, 6.99, 0.0], [3.38, 4.85, 0.72], [2.5, 7.29, 1.34], [5.69, 5.28, 1.94], [3.68, 5.28, 23.94], [2.18, 7.29, 24.54], [5.99, 4.85, 25.16], [2.51, 3.24, 2.61], [0.98, 1.21, 3.25], [0.2, 3.67, 3.89], [3.33, 1.64, 4.55], [2.55, 4.09, 5.2], [1.0, 2.06, 5.84], [2.56, 0.04, 6.5], [3.35, 2.48, 7.12], [0.23, 0.45, 7.75], [1.01, 2.87, 8.42], [2.57, 0.86, 9.06], [-1.32, 3.34, 9.7], [0.19, 1.28, 10.35], [1.09, 3.63, 11.05], [-1.25, 4.19, 12.26], [-0.14, 1.99, 13.02], [1.28, 4.05, 13.62], [2.06, 1.56, 14.32], [-1.05, 3.63, 14.9], [-0.26, 1.19, 15.53], [1.31, 3.22, 16.2], [2.1, 0.77, 16.82], [-1.02, 2.81, 17.48], [-0.23, 0.37, 18.12], [1.33, 2.4, 18.77], [2.12, -0.03, 19.41], [-1.0, 2.01, 20.04], [2.13, 4.04, 20.69], [1.35, 1.6, 21.34], [-0.2, 3.64, 21.99], [3.7, 1.19, 22.63], [2.18, 3.22, 23.27], [0.16, 7.71, 2.61], [-1.36, 5.68, 3.25], [-2.14, 8.14, 3.89], [0.98, 6.11, 4.54], [0.21, 8.55, 5.19], [-1.35, 6.53, 5.84], [0.21, 4.5, 6.48], [1.0, 6.93, 7.12], [-2.11, 4.92, 7.76], [-1.33, 7.35, 8.42], [0.24, 5.3, 9.09], [-3.66, 7.82, 9.68], [-2.17, 5.77, 10.35], [-1.27, 8.22, 11.01], [0.21, 6.18, 11.56], [-3.37, 8.86, 12.31], [-2.46, 6.44, 13.01], [-1.11, 8.51, 13.64], [-0.18, 6.06, 14.24], [-3.42, 8.08, 14.9], [-2.58, 5.64, 15.52], [-1.02, 7.68, 16.18], [-0.24, 5.25, 16.82], [-3.35, 7.27, 17.47], [-2.57, 4.84, 18.12], [-1.01, 6.88, 18.76], [-0.22, 4.44, 19.4], [-3.34, 6.48, 20.04], [-0.21, 8.51, 20.69], [-0.99, 6.08, 21.34], [-2.55, 8.11, 21.99], [1.36, 5.66, 22.63], [-0.16, 7.69, 23.27], [7.19, 3.24, 2.61], [5.66, 1.21, 3.25], [4.89, 3.67, 3.89], [8.01, 1.64, 4.54], [7.23, 4.09, 5.19], [5.68, 2.06, 5.83], [7.24, 0.03, 6.47], [8.03, 2.48, 7.11], [4.92, 0.44, 7.75], [5.7, 2.9, 8.38], [7.28, 0.87, 9.06], [3.36, 3.29, 9.78], [4.97, 1.27, 10.22], [5.7, 3.71, 11.0], [7.26, 1.71, 11.56], [3.5, 4.28, 12.31], [3.54, 1.75, 12.22], [5.92, 3.98, 13.6], [6.79, 1.57, 14.22], [3.63, 3.58, 14.84], [4.46, 1.19, 15.54], [6.0, 3.2, 16.16], [6.79, 0.78, 16.83], [3.67, 2.81, 17.48], [4.45, 0.38, 18.09], [6.02, 2.41, 18.76], [6.81, -0.03, 19.4], [3.69, 2.0, 20.04], [6.81, 4.04, 20.68], [6.04, 1.6, 21.34], [4.48, 3.64, 21.99], [8.38, 1.19, 22.63], [6.86, 3.22, 23.27], [4.85, 7.71, 2.61], [3.32, 5.68, 3.25], [2.55, 8.14, 3.9], [5.67, 6.12, 4.54], [4.9, 8.56, 5.2], [3.34, 6.53, 5.84], [4.89, 4.5, 6.47], [5.69, 6.94, 7.12], [2.57, 4.9, 7.78], [3.35, 7.35, 8.42], [4.9, 5.34, 9.07], [1.05, 7.78, 9.68], [2.52, 5.74, 10.36], [3.32, 8.18, 10.99], [4.9, 6.28, 11.57], [1.02, 8.74, 12.27], [2.2, 6.49, 13.01], [3.67, 8.52, 13.59], [4.48, 6.03, 14.21], [1.31, 8.1, 14.9], [2.13, 5.66, 15.53], [3.66, 7.68, 16.16], [4.45, 5.24, 16.8], [1.33, 7.27, 17.47], [2.12, 4.84, 18.12], [3.68, 6.88, 18.76], [4.47, 4.44, 19.4], [1.34, 6.48, 20.04], [4.47, 8.51, 20.68], [3.7, 6.07, 21.34], [2.14, 8.11, 21.99], [6.04, 5.66, 22.63], [4.52, 7.69, 23.27]]}, "run_times": ["search for forms and paths on the learned potential PET-MAD, 2 runs (159 to 161 atoms): 565 to 3,289 s each on 16 vCPUs (AMD EPYC).", "r²SCAN relaxations of forms, paths and saddles in the DFT code, 28 runs (159 to 161 atoms): 223 to 3,364 s each on 16 vCPUs (AMD EPYC, AMD EPYC 9755, Intel Xeon).", "search for forms and paths on the learned potential PET-MAD, 20 runs (95 to 161 atoms): 2 to 2,826 s each on 8 vCPUs (AMD EPYC, Intel Xeon).", "r²SCAN single point, with a search for lower electronic states, in the DFT code, 11 runs (159 atoms): 55 to 66 s each on one H200.", "PBEsol stresses of the perfect crystal, for its lattice, in the DFT code (2 atoms): 13 s on 16 vCPUs (AMD EPYC).", "PBEsol single point, with a search for lower electronic states, in the DFT code, 5 runs (159 to 160 atoms): 25 to 29 s each on one H200.", "RPBE stresses of the perfect crystal, for its lattice, in the DFT code (2 atoms): 13 s on 16 vCPUs (AMD EPYC).", "RPBE single point, with a search for lower electronic states, in the DFT code, 4 runs (159 atoms): 26 to 31 s each on one H200.", "r²SCAN single point, with a search for lower electronic states, in the DFT code, 9 runs (160 to 161 atoms): 59 to 66 s each on one H100.", "PBEsol single point, with a search for lower electronic states, in the DFT code, 2 runs (161 atoms): 29 to 33 s each on one H100.", "RPBE single point, with a search for lower electronic states, in the DFT code, 3 runs (160 to 161 atoms): 29 to 31 s each on one H100.", "r²SCAN relaxations of forms, paths and saddles in the DFT code, 7 runs (95 to 97 atoms): 87 to 1,245 s each on 8 vCPUs (AMD EPYC).", "r²SCAN single point, with a search for lower electronic states, in the DFT code, 6 runs (95 to 97 atoms): 548 to 732 s each on 8 vCPUs (AMD EPYC).", "PBEsol single point, with a search for lower electronic states, in the DFT code, 4 runs (95 to 97 atoms): 238 to 396 s each on 8 vCPUs (AMD EPYC).", "RPBE single point, with a search for lower electronic states, in the DFT code, 4 runs (95 to 97 atoms): 251 to 418 s each on 8 vCPUs (AMD EPYC)."]}